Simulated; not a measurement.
{"reaction": "Rh(MeCp) + SiHCl3 → RhH(SiCl3)(MeCp)", "what": "Oxidative addition in the gas: the metal inserts into the Si–H bond of SiHCl3.", "abbreviations": {"MeCp": "methylcyclopentadienyl, C6H7"}, "about": "One reaction of two uncharged molecules in the gas. The first is a precursor for atomic layer or chemical vapour deposition, a fragment of one or the product of its earlier exchanges, and the other a co-reactant, etchant, by-product or radical that it may meet. Such reactions run where doses overlap, and are only analogues of those on a surface. The reaction was listed by rule, so the same pair may react faster in another way, and its molecules may never have been made. Each is taken as a monomer, though some, such as BH3 and many of Al's, dimerise. Formulas show which atoms are joined, and no multiple bonds.", "method": {"program": "PySCF 2.15.1, in Gaussian basis sets with density fitting. Elements beyond Kr have scalar-relativistic core potentials, and lighter ones no relativity.", "search": "The learned potential OrbMol-v2 searched each molecule's shapes, conformers and spins. It sought the path from random guesses with the bonds half made, and by drawing the free molecules together, and followed each saddle down on both sides. Isomers of one complex are taken to interconvert freely.", "structures": "The lowest few forms of each molecule and the lowest path's saddles were relaxed in ωB97X-D3(BJ), in def2-TZVP with def2-SVP on C and H. So were that path's intermediates, and the reactants' complex and the deepest one where the potential binds them by over 34 kJ/mol, in one whole spin. That functional also gave the harmonic vibrations (by finite differences), the dipoles, the Mayer bond orders and the Hirshfeld charges, whose free atoms are spherical, spin-restricted Hartree–Fock ones.", "energies": "Single points on those structures in def2-TZVPD, with no counterpoise correction. ωB97M-V is the main method, and each molecule has the spin that is lowest in it. Open shells are unrestricted, and so is a singlet saddle, pair's complex or molecule with a partly filled d shell, where ωB97X-D3(BJ) finds that lower. Those states were tested for stability only in that functional, from which the others start. The d⁰ molecules of Cr, Ru and Os were tested too, unless a doubt says otherwise, but are taken as open shells only where all four functionals prefer that by 8 kJ/mol or more, since exact exchange favours it. Other singlet molecules are restricted and untested. r²SCAN has no exact exchange, and usually puts barriers too low. Spin–orbit coupling is left out, but for the levels of free O, OH and halogen atoms, which are from separate first-order PBE0 runs in our DFT code.", "thermal_terms": "Ideal gases at 1 bar, of rigid rotors with unscaled harmonic vibrations, each in one conformer. The entropy of modes under about 100 cm⁻¹ is damped by Grimme's formula. All the methods share these terms.", "rates": "Transition-state theory from the free reactants over each saddle, with Eckart's tunnelling. That is in series with their meeting, as hard spheres 5 Å across, and with the products' parting, by detailed balance with such a meeting (or for a single product, with its falling apart at kT/h). They're forward rates, in the limit of high pressure, with any complex in a steady state. An error of 10 kJ/mol changes one eightfold at 300 °C. The shared entropies' error can be tenfold too, and isn't in the spread."}, "known_errors": ["Against measurements on small molecules, ωB97M-V missed three of our five marks. Its reaction enthalpies are off by 7 kJ/mol on average (8%) in 27 cases with no transition metal, which passed, and by 20 (24%) in 14 with one, which missed. Its 16 rates of abstraction are off threefold on average, which passed. Its 12 other rates are off twentyfold, and their changes between like cases by 106%, which missed. The worst are its only two of transition metals: Ti(NMe2)4 with NH3 is ten million times too slow, for no known reason, and Fe(CO)4 with H2, which changes spin, 20,000 times too fast. Its 20 activation energies are off by 7 kJ/mol (42%), which missed. In that order CCSD(T), which lacks that Ti case, is off by 6%, 16%, elevenfold, eightfold and 21%. Four more cases have no calculated rate. Nearly all the rates are of silanes and germanes, and none is of Mo, W, Ru, Rh or Ir, nor of an exchange between centres, a silylation, an addition to an oxo or a transfer of O.", "In 47 random cases with a rate, most of them small, a separate search from other random starts gave one over ten times higher in 1 (2%), by 300,000 times, and over ten times lower in 2.", "DFT refines only the potential's lowest saddle for a stage, unless that fails. "], "molecules": {"Rh(MeCp)": {"spin": "triplet", "other_spins_over_it_kJ_mol": {"singlet, as one determinant that mixes spins (⟨S²⟩ is 1.00 in ωB97M-V), so the pure spin's gap can be twice this": {"ωB97M-V": 26.9, "PW6B95-D3(BJ)": 24.5, "PBE0-D3(BJ)": 25.5, "r²SCAN-D4": 23.5}}, "charges_e": ["Rh +0.23"], "dipole_D": 1.52, "symmetry_number": 1}, "SiHCl3": {"spin": "singlet", "reacting_bonds": ["Si–H 1.47 Å, order 0.94"], "charges_e": ["Si +0.35"], "dipole_D": 0.83, "symmetry_number": 3}, "RhH(SiCl3)(MeCp)": {"spin": "singlet", "reacting_bonds": ["Rh–Si 2.18 Å, order 0.98", "Rh–H 1.56 Å, order 0.77"], "charges_e": ["Rh +0.19"], "dipole_D": 3.61, "symmetry_number": 1}}, "the_parted_bond_in_the_product": "Si–H 2.27 Å, order 0.15", "reaction_enthalpy_at_298_K_kJ_mol": {"ωB97M-V": -211.2, "PW6B95-D3(BJ)": -216.9, "PBE0-D3(BJ)": -226.4, "r²SCAN-D4": -259.1, "range": "47.9 kJ/mol, 21% of their mean size", "signs": "agree"}, "of_which_zero_point_kJ_mol": 5.4, "reaction_entropy_at_298_K_J_mol_K": -188.3, "ωB97M-V_reaction_free_energy_at_1_bar_kJ_mol": {"100 °C": -140.1, "200 °C": -120.2, "300 °C": -100.3, "400 °C": -80.6}, "paths": [{"whole_spin": "singlet", "tries": 80, "path": "The lowest found. A lower one may exist.", "stages": [{"no_barrier": "On the potential the free reactants can fall together into the product with no barrier. ωB97X-D3(BJ) single points at 21 places on that approach, from +47 to -236 kJ/mol over those molecules in their lowest spins, show none over 4 kJ/mol, though one between two of them wouldn't show, and that functional and basis tend to bind more than ωB97M-V does."}]}, {"whole_spin": "triplet", "tries": 192, "path": "The lowest found. A lower one may exist.", "stages": [{"no_barrier": "On the potential the free reactants can fall together into an intermediate with both the old and the new bonds with no barrier. ωB97X-D3(BJ) single points at 21 places on that approach, from -21 to -146 kJ/mol over those molecules in their lowest spins, show none over 4 kJ/mol, though one between two of them wouldn't show, and that functional and basis tend to bind more than ωB97M-V does."}, {"no_saddle_in_DFT": "The potential has one between an intermediate with both the old and the new bonds and the product. DFT converged one from it, but its descents didn't reach those minima.", "electronic_energy_of_the_potentials_saddle_over_the_free_reactants_kJ_mol": {"ωB97M-V": -132.3, "PW6B95-D3(BJ)": -139.4, "PBE0-D3(BJ)": -154.2, "r²SCAN-D4": -182.8, "range": "50.5 kJ/mol, 33% of their mean size", "signs": "agree"}}], "lowest_complexes_found": [{"what": "an intermediate with both the old and the new bonds", "enthalpy_over_the_free_reactants_at_298_K_kJ_mol": {"ωB97M-V": -129.4, "PW6B95-D3(BJ)": -136.2, "PBE0-D3(BJ)": -152.1, "r²SCAN-D4": -182.1, "range": "52.7 kJ/mol, 35% of their mean size", "signs": "agree"}, "entropy_at_298_K_J_mol_K": -172.3, "parting": ["Si–H 1.87 Å, order 0.34"], "forming": ["Rh–Si 2.28 Å, order 0.88", "Rh–H 1.61 Å, order 0.64"], "charge_on_the_first_reactants_atoms_e": 0.25, "spin_on_them": 1.85}, {"what": "the reactants' complex", "enthalpy_over_the_free_reactants_at_298_K_kJ_mol": {"ωB97M-V": -63.2, "PW6B95-D3(BJ)": -76.7, "PBE0-D3(BJ)": -77.5, "r²SCAN-D4": -98.2, "range": "35.0 kJ/mol, 44% of their mean size", "signs": "agree"}, "entropy_at_298_K_J_mol_K": -163.0, "parting": ["Si–H 1.47 Å, order 0.93"], "forming": ["Rh–Si 2.42 Å, order 0.55", "Rh–H 3.05 Å, order 0.00"], "other_bonds_between_the_two": ["Rh–Cl 2.64 Å, order 0.30", "Rh–Cl 2.51 Å, order 0.37"], "charge_on_the_first_reactants_atoms_e": 0.1, "spin_on_them": 1.85}]}], "rates": {"whole_spin": "singlet", "no_saddle": "The methods enter only by the reaction's free energy, so their agreement says nothing of the rate's error.", "°C": [100, 200, 300, 400], "log10_rate_constant_cm3_per_molecule_and_s": {"hard spheres": [-9.6, -9.5, -9.5, -9.5]}, "ωB97M-V_log10_chance_per_collision": [0.0, 0.0, 0.0, 0.0], "ωB97M-V_limited_at_300_°C_by": "the reactants' meeting, so this is only a ceiling, and the need to line up can make the real rate far lower"}, "doubts": ["A single product has to lose its energy in collisions, so at a reactor's low pressure the rate can be far lower, or the product may fall apart in another way.", "Some of these results are doubtful; see the notes after them."], "notes_on_the_results": {"doubts": ["A stage of the triplet path has no saddle in DFT, and its rate takes that stage to be no bottleneck.", "The rate is the singlet path's, which the reactants in their lowest spins can reach only by a change of spin. That crossing wasn't calculated, and can make it far slower.", "In the product an atom bridges the metal and a Si (Si–Cl 2.15 Å, order 0.85), which its formula doesn't show."]}, "run_times": ["search over shapes, conformers and spins, with the learned potential OrbMol-v2, 3 runs (5 to 19 atoms): 15 to 176 s each on 4 vCPUs (AMD EPYC).", "ωB97X-D3(BJ) relaxations and vibrations, and single points in four functionals, in PySCF, 2 runs (5 to 14 atoms): 83 to 1,414 s each on 8 vCPUs (AMD EPYC, Intel Xeon).", "ωB97X-D3(BJ) relaxations and vibrations, and single points in four functionals, in PySCF (19 atoms): 10,271 s on 16 vCPUs (Intel Xeon).", "search for a reaction's path, with the learned potential OrbMol-v2, 3 runs (19 atoms): 343 to 788 s each on 16 vCPUs (AMD EPYC).", "ωB97X-D3(BJ) single points along a path, in PySCF, 2 runs (19 atoms): 1,279 to 3,814 s each on 16 vCPUs (AMD EPYC).", "ωB97X-D3(BJ) saddle search and vibrations, and single points in four functionals, in PySCF (19 atoms): 13,373 s on 16 vCPUs (AMD EPYC).", "ωB97X-D3(BJ) relaxation of a complex, its vibrations, and single points in four functionals, in PySCF, 2 runs (19 atoms): 3,041 to 4,842 s each on 16 vCPUs (AMD EPYC)."]}